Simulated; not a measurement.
{"property": "ideal shear strength", "host": "Ni2Si", "host_structure": "Co2Si-type", "load": "shear on (0 1 0) along [0 0 1]", "series": ["Ideal strengths of Co2Si-type Ni2Si", "The ideal strength of Co2Si-type crystals in shear on (0 1 0) along [0 0 1]"], "definition": "The crystal's (0 1 0) planes, whose normal is z, are sheared evenly towards [0 0 1], which is x, with its atoms and the other five stresses relaxed. The ideal strength is the first peak of the true stress against the engineering strain, along a path that keeps the cell's periodicity and the symmetry that the load leaves. It is an upper bound for a crystal with no defects, and real ones usually fail far below it.", "method": "r²SCAN, PBEsol and RPBE each relaxed the crystal and followed its own path, in VASP 6.6.1 (a patched build), in a cell of 12 atoms with 768 k-points and Methfessel–Paxton smearing of 0.2 eV. All values are from plane waves to 600 eV and the PAW datasets Ni_sv_GW and Si. Stresses were corrected for the basis's Pulay stress. An optimiser of ours relaxed whatever the load's symmetry leaves free, until what was left should change the stress by about 1% or 0.02 GPa, though a point, even the peak, can be some 6% high where the crystal is about to give way. The highest point was then nudged, within that symmetry, and relaxed again more tightly. A fall of under 2% or 0.12 GPa isn't counted as a peak. The peak is the highest calculated point, so its strain can be off by half a step, and its stress can be about 2% low. The runs had no spin, and at the highest stress a start from parallel moments found no lower state. r²SCAN's path was tested near its highest stress, and further back if it was unstable there. The test took the phonons by finite displacements (Phonopy), at Γ alone, and long waves in every direction from the elastic constants under that stress. It misses instabilities at other wavevectors, and any that has healed by that strain. Wavevectors are in the conventional cell's reciprocal vectors. There is no spin–orbit coupling, zero-point motion or temperature.", "known_errors": "On the cases calculated so far, the main method missed its check against published measurements, most of them taken from abstracts or at second hand: a crystal's lowest limit in shear differed from the stress at an indenter's first pop-in by 38% (1.9 GPa) at the median of 22 crystals, and was the higher in 12, and the order was right in 83% of the pairs whose measurements differ by over 30%. In a sample of cases, a finer k-mesh with less smearing moved most peaks by under 1%, but several metals' by up to 7%. Where a curve pauses, the mesh can also decide whether that pause counts as the first peak, and so change the value severalfold. Single points in a second code, our DFT code, on the same structures gave most peak stresses within 2%, and all over 1 GPa within 6%. A metal's first slope is less certain than its peak. ", "peak_stress_GPa": {"r2SCAN": 6.39, "PBEsol": 6.2, "RPBE": 5.45}, "agreement": "The methods span 0.94 GPa, or 16% of their mean size.", "strain_at_the_peak_percent": {"r2SCAN": 17.5, "PBEsol": 19.8, "RPBE": 17.5}, "how_the_path_ends": {"r2SCAN, PBEsol and RPBE": "The stress passes through a smooth peak."}, "earlier_instability": "In r²SCAN no tested phonon or long wave is clearly unstable at a strain of 14.0%, where the stress is 98% of its highest.", "peak_stress_over_modulus_under_this_load_r2SCAN": 0.096, "unstrained_crystal": {"space_group": "Pnma (62)", "conventional_cell_to_which_the_indices_refer": {"r2SCAN": {"a_ang": 4.934, "b_ang": 3.696, "c_ang": 7.003}, "PBEsol": {"a_ang": 4.92, "b_ang": 3.702, "c_ang": 7.01}, "RPBE": {"a_ang": 5.073, "b_ang": 3.756, "c_ang": 7.118}}, "modulus_under_this_load_from_the_elastic_constants_r2SCAN_GPa": 66, "the_same_from_a_parabola_through_the_path's_first_three_points_r2SCAN_GPa": 67, "structure_r2SCAN": {"cell_ang": [[0.0, 4.934, 0.0], [0.0, 0.0, 3.696], [7.003, 0.0, 0.0]], "atoms_ang": ["Ni 4.939 0.211 0.924", "Ni 1.438 2.256 2.772", "Ni 2.064 4.723 2.772", "Ni 5.566 2.679 0.924", "Ni 0.419 0.840 0.924", "Ni 3.920 1.627 2.772", "Ni 6.585 4.094 2.772", "Ni 3.083 3.307 0.924", "Si 0.803 3.504 0.924", "Si 4.305 3.898 2.772", "Si 6.200 1.431 2.772", "Si 2.699 1.037 0.924"]}}, "path_r2SCAN": {"columns": ["strain_percent", "stress_GPa", "energy_meV_per_atom", "volume_change_percent", "strain_along_z_percent", "the_Ni–Ni_bond_that_stretches_most_ang"], "rows": ["0.0 | 0.0 | 0.0 | 0.0 | 0.0 | 2.688", "1.4 | 0.93 | 0.4 | 0.0 | 0.0 | 2.711", "3.5 | 2.28 | 2.6 | 0.1 | 0.1 | 2.754", "7.0 | 4.4 | 10.5 | 0.2 | 0.5 | 2.836", "10.5 | 5.69 | 22.2 | 0.6 | 1.2 | 2.953", "14.0 | 6.25 | 35.6 | 0.8 | 2.1 | 3.088", "17.5 | 6.39 | 49.6 | 1.0 | 3.2 | 3.234", "21.0 | 6.34 | 63.7 | 1.2 | 4.4 | 3.374", "24.5 | 5.97 | 77.0 | 1.2 | 5.6 | 3.497"]}, "tests_of_stability_r2SCAN": {"columns": ["strain_percent", "lowest_phonon", "stiffness_of_the_softest_long_wave_GPa"], "rows": ["14.0 | 2.50 THz at Γ | 11.6"]}, "path_PBEsol_strain_percent_and_stress_GPa": "0.0 0.0; 1.4 0.89; 3.5 2.21; 7.0 4.1; 10.5 5.35; 14.0 5.82; 17.5 6.1; 19.8 6.2; 21.0 6.19; 22.8 6.03; 24.5 5.73", "path_RPBE_strain_percent_and_stress_GPa": "0.0 0.0; 1.4 0.74; 3.5 1.84; 7.0 3.48; 10.5 4.69; 14.0 5.3; 17.5 5.45; 21.0 5.37; 24.5 5.02", "at_the_highest_stress_r2SCAN": {"space_group": "P2_1/c (14)", "stresses_xx_yy_zz_yz_xz_xy_GPa_tension_positive": [-0.01, -0.02, 0.0, 0.0, 6.39, 0.0], "bonds_in_the_cell_with_their_lengths_unstrained_and_here_ang": ["4 Ni–Ni: 2.69 to 3.23", "4 Ni–Si: 2.55 to 2.87", "4 Ni–Si: 2.29 to 2.48", "4 Ni–Ni: 2.54 to 2.61", "4 Ni–Si: 2.29 to 2.34", "4 Ni–Si: 2.32 to 2.36", "4 Ni–Si: 2.30 to 2.32", "8 more sets", "4 Ni–Ni: 2.69 to 2.58", "4 Ni–Si: 2.69 to 2.58", "4 Ni–Si: 2.55 to 2.32"], "structure": {"cell_ang": [[0.0, 4.761, 0.0], [0.647, 0.0, 3.814], [7.108, 0.0, 0.0]], "atoms_ang": ["Ni 5.060 0.306 0.828", "Ni 1.829 2.075 2.735", "Ni 2.695 4.455 2.986", "Ni 5.925 2.686 1.079", "Ni 0.484 0.794 0.898", "Ni 4.362 1.586 2.805", "Ni 7.270 3.967 2.916", "Ni 3.393 3.174 1.009", "Si 1.061 3.308 0.927", "Si 4.938 3.833 2.834", "Si 6.694 1.453 2.887", "Si 2.817 0.927 0.980"]}}, "run_times": ["r²SCAN relaxation of the crystal, in VASP (12 atoms): 2,844 s on 32 vCPUs (AMD EPYC).", "r²SCAN relaxations along the path, in VASP, 9 runs (12 atoms): 1,253 to 3,717 s each on 32 vCPUs (AMD EPYC, Intel Xeon).", "r²SCAN single point at the peak, and a trial of moments, in VASP (12 atoms): 1,451 s on 32 vCPUs (Intel Xeon).", "r²SCAN phonons and stiffness of the unstrained crystal, in VASP (24 atoms): 25,681 s on 32 vCPUs (AMD EPYC).", "r²SCAN phonons and stiffness of the strained crystal, in VASP (12 atoms): 12,263 s on 32 vCPUs (Intel Xeon).", "PBEsol relaxation of the crystal, in VASP (12 atoms): 1,533 s on 32 vCPUs (AMD EPYC).", "PBEsol relaxations along the path, in VASP, 6 runs (12 atoms): 1,263 to 2,357 s each on 32 vCPUs (AMD EPYC).", "RPBE relaxation of the crystal, in VASP (12 atoms): 1,267 s on 32 vCPUs (AMD EPYC).", "RPBE relaxations along the path, in VASP, 5 runs (12 atoms): 1,213 to 1,755 s each on 32 vCPUs (AMD EPYC)."]}